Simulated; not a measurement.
{"property": "nucleation of a metal on a surface: a small cluster, flat against heaped", "metal": "Cu", "atoms": 4, "substrate": "bare bixbyite In₂O₃(111)", "series": ["Cu clusters on bare bixbyite In₂O₃(111), by the number of atoms", "Clusters of 4 atoms on bare bixbyite In₂O₃(111), by the metal", "Clusters of 4 Cu atoms, by the substrate"], "slab": "The slab was cut from the bulk crystal, with 3 trilayers, of which the lowest is held. Its back is bare and relaxed. Its cell has 120 atoms. A metal can give electrons to this oxide's low empty band. Its energies would then depend more on the cell, the k-mesh and any self-trapping, which weren't tested here.", "method": "Plane-wave PAW DFT, with a dipole correction, a 2×2 k-mesh and 0.03 eV of Gaussian smearing, from which the energies are extrapolated to none. r²SCAN+rVV10 (cutoff 570 eV) chose the structures. PBEsol (510 eV) and rev-vdW-DF2 (510 eV) relaxed those again wherever they give a value, with no wider search. All are on r²SCAN+rVV10's lattice. HSE06+D3(BJ) (510 eV) gives single points on r²SCAN+rVV10's structures. In the DFT code each final energy had a search for lower electronic states with collinear spins, which doesn't try every magnetic order. There is no spin–orbit, zero-point or thermal term, and no vibrations were calculated. The free atom is in each method's lowest state, which needn't be the real atom's.", "search": "The learned potentials PET-MAD-S v1.6.0 and PET-OMat-S v1.0.0 (with D3) and a third one relaxed 450 random, grown and altered starts, and any that split or came within 4.3 Å of its periodic image was dropped. r²SCAN+rVV10 at 450 eV on a 1×1 k-mesh shifted off Γ began to relax 17 of their low structures, and went on with 4, of which 2 had the full settings. A potential also chose some of the relaxations' steps, but every structure here ends on DFT's own forces (at most 0.06 eV/Å, or 0.08 in the other relaxed methods).", "definitions": "A cluster is heaped if an atom sits on top of others, or stands over 1.2 Å above one and clearly further from the slab, so an upright one counts. Any other is called flat, and can be tilted, puckered or even three-dimensional. Either may be a saddle. One under which a bond of the slab has parted counts apart, as reacted. Reactions, alloying and defects weren't searched for. But for their difference, the energies are of the lower of flat and heaped, and a positive binding is a gain.", "known_errors": "This method missed our own marks against measurements. In r²SCAN+rVV10, dimers' binding on metals had a median error of 47% (0.09 eV; always guessing the measured median gives 34%), too strong in 6 of 14, with the right sign in 10 of 11 changes over 0.1 eV. Lone atoms' binding, nearly all on metals, had a median error of 26% (0.53 eV; always guessing the measured median gives 15%), too strong in 21 of 26, with the right sign in 48 of 62 changes over 0.1 eV. Whether the flat cluster of six is the lower gave the observed wetting in 50 of 59 pairs, and wrongly said 'wets' in 9 and 'does not wet' in 0, while guessing that metals alone are wetted gets 50. No nitride, silica or passivated face was among these. A search of twice the effort from another seed, on 25 random pairs of this sort, ended over 0.1 eV lower for 8 of 129 structures and as much higher for 1 (by at most 1.2 eV, or 11% of that one's binding against free atoms). It found 6 forms that the first hadn't, and missed 3. With a denser mesh (and a metal one layer thicker) or a wider sheet, the binding per atom of 12 clusters of four against free atoms moved by at most 0.09 eV (2%). Heaped less flat moved by at most 0.11 eV (10% of its mean size), but for one case whose new search missed the lowest heap, by 2.0 eV.", "doubts": ["Some of these results are doubtful; see the notes after them."], "energies_eV": {"heaped less flat, for the whole cluster (positive if flat is lower)": {"r²SCAN+rVV10": -0.22, "PBEsol": -0.28, "rev-vdW-DF2": -0.33, "HSE06+D3(BJ)": -0.35}, "binding per atom, against lone adatoms": {"r²SCAN+rVV10": 0.16, "PBEsol": 0.04, "rev-vdW-DF2": 0.08, "HSE06+D3(BJ)": 0.2}, "binding of the last atom, against a lone adatom": {"r²SCAN+rVV10": 0.32, "PBEsol": 0.33, "rev-vdW-DF2": 0.4}, "energy per atom over the bulk metal": {"r²SCAN+rVV10": 1.12, "PBEsol": 1.01, "rev-vdW-DF2": 0.83}, "binding per atom, against free atoms": {"r²SCAN+rVV10": 3.02, "PBEsol": 3.07, "rev-vdW-DF2": 2.77, "HSE06+D3(BJ)": 2.5}, "binding against two clusters, of 2 and 2 atoms": {"r²SCAN+rVV10": 1.18, "PBEsol": 1.52, "rev-vdW-DF2": 1.44, "HSE06+D3(BJ)": 0.94}}, "agreement_on_the_sign": {"heaped less flat, for the whole cluster (positive if flat is lower)": "all 4 methods agree", "binding per atom, against lone adatoms": "too close to tell, as a value is within 0.04 eV of zero"}, "structures_in_r²SCAN+rVV10": {"surface_cell_ang": [[14.32, 0.0], [-7.16, 12.4]], "flat": {"shape": "planar", "raised_atoms": 0, "distances_between_neighbours_ang": [2.31, 2.35, 2.35, 2.36, 2.37], "each_atom's_nearest_in_the_slab_ang": ["O 1.90", "O 1.86", "O 1.89", "O 1.87"], "heights_over_the_clean_slab's_highest_atom_but_H_ang": [1.76, 1.64, 1.76, 1.41], "largest_move_of_a_slab_atom_but_H_ang": 0.2, "bader_charge_e": 1.09, "atoms'_Hirshfeld_moments_muB": [0.0, 0.0, 0.0, 0.0], "moment_of_the_cell_muB": 0.0, "highest_filled_and_lowest_empty_level_on_the_mesh_from_the_vacuum_eV": [-4.1, -4.0], "binding_within_the_cluster_lifted_off_and_frozen_eV": 6.73, "binding_of_that_frozen_cluster_to_the_slab_eV": 5.12, "distance_to_its_periodic_image_ang": 10.9, "atoms_from_its_middle_ang": ["Cu -0.54 1.03 0.11", "Cu -1.80 -0.97 0.00", "Cu 0.55 -1.01 0.12", "Cu 1.79 0.95 -0.23"], "nearest_slab_atoms_ang": ["O -2.73 -1.45 -1.54", "O 2.73 1.30 -1.82", "O 0.79 -1.66 -1.64", "O -0.98 1.55 -1.66", "In -0.95 -0.51 -2.63", "In 0.83 2.29 -2.62", "In 2.44 -0.71 -2.82"]}, "heaped": {"shape": "three-dimensional", "raised_atoms": 1, "distances_between_neighbours_ang": [2.34, 2.34, 2.34, 2.36, 2.36, 2.37], "each_atom's_nearest_in_the_slab_ang": ["O 1.83", "O 1.83", "O 1.83", "O 4.14"], "heights_over_the_clean_slab's_highest_atom_but_H_ang": [1.76, 1.76, 1.76, 3.66], "largest_move_of_a_slab_atom_but_H_ang": 0.23, "bader_charge_e": 1.14, "atoms'_Hirshfeld_moments_muB": [0.0, 0.0, 0.0, 0.0], "moment_of_the_cell_muB": 0.0, "work_function_eV": 3.32, "binding_within_the_cluster_lifted_off_and_frozen_eV": 6.05, "binding_of_that_frozen_cluster_to_the_slab_eV": 6.02, "distance_to_its_periodic_image_ang": 12.0, "atoms_from_its_middle_ang": ["Cu -0.01 1.37 -0.47", "Cu -1.18 -0.69 -0.47", "Cu 1.19 -0.68 -0.47", "Cu 0.00 0.00 1.42"], "nearest_slab_atoms_ang": ["O 1.73 -1.07 -2.18", "O 0.06 2.03 -2.18", "O -1.79 -0.96 -2.18", "In 0.00 0.00 -3.24"]}}, "states_in_HSE06+D3(BJ)": {"flat": {"moment_of_the_cell_muB": 0.0, "highest_filled_and_lowest_empty_level_on_the_mesh_from_the_vacuum_eV": [-3.78, -3.65]}, "heaped": {"moment_of_the_cell_muB": 0.0, "highest_filled_and_lowest_empty_level_on_the_mesh_from_the_vacuum_eV": [-2.98, -2.91]}, "clean slab": {"band_edges_from_the_vacuum_on_a_3x3_mesh_through_Gamma_eV": [-7.18, -4.8]}, "D3's_part_of_heaped_less_flat_which_can_jump_with_coordination_eV": 0.19}, "lone_adatom": {"binding_against_the_free_atom_eV": {"r²SCAN+rVV10": 2.86, "PBEsol": 3.03, "rev-vdW-DF2": 2.69, "HSE06+D3(BJ)": 2.3}, "in_r²SCAN+rVV10": {"each_atom's_nearest_in_the_slab_ang": ["O 1.90, O 1.90"], "heights_over_the_clean_slab's_highest_atom_but_H_ang": [0.92], "largest_move_of_a_slab_atom_but_H_ang": 0.39, "bader_charge_e": 0.63, "atoms'_Hirshfeld_moments_muB": [0.0], "moment_of_the_cell_muB": 0.0, "work_function_eV": 4.15}}, "free_atom's_unpaired_electrons": {"r²SCAN+rVV10": 1.0, "PBEsol": 1.0, "rev-vdW-DF2": 1.0, "HSE06+D3(BJ)": 1.0}, "bulk_metal_cohesive_energy_eV": {"r²SCAN+rVV10": 4.14, "PBEsol": 4.08, "rev-vdW-DF2": 3.6}, "clean_slab_in_r²SCAN+rVV10": {"band_edges_from_the_vacuum_on_a_3x3_mesh_through_Gamma_eV": [-6.5, -5.1]}, "other_runs": "Those of the lone adatom, the clean slab and the other references are in this pair's record of two atoms, and each smaller cluster's in its own.", "notes_on_the_results": {"doubts": ["With 2 Cu a reacted structure lies lower in r²SCAN+rVV10, so the intact ones that the energies use are only metastable."]}, "run_times": ["relaxations with a learned potential, and not DFT, 5 runs (124 atoms): 1 to 22 s each on one shared H100.", "search for a cluster's structures on the learned potential PET-MAD-S v1.6.0 (124 atoms): 698 s on 8 vCPUs (AMD EPYC).", "search for a cluster's structures on the learned potential PET-OMat-S v1.0.0 (124 atoms): 376 s on 8 vCPUs (Intel Xeon).", "r²SCAN+rVV10 points of a first look at a cluster, in the DFT code, 13 runs (124 atoms): 204 to 707 s each on 8 vCPUs (AMD EPYC, AMD EPYC 9755, Intel Xeon).", "r²SCAN+rVV10 points of a first look at a cluster (first steps chosen on PET-MAD-S v1.6.0, corrected to them), in the DFT code, 2 runs (124 atoms): 426 to 491 s each on 8 vCPUs (AMD EPYC 9755).", "r²SCAN+rVV10 points of a first look at a cluster (first steps chosen on PET-OMat-S v1.0.0, corrected to them), in the DFT code, 2 runs (124 atoms): 296 to 440 s each on 8 vCPUs (Intel Xeon).", "r²SCAN+rVV10 points that relax a cluster (first steps chosen on PET-MAD-S v1.6.0, corrected to them), in the DFT code (124 atoms): 112 s on 8 vCPUs (Intel Xeon).", "r²SCAN+rVV10 points that relax a cluster, in the DFT code, 2 runs (124 atoms): 107 to 318 s each on 8 vCPUs (AMD EPYC 9755, Intel Xeon).", "r²SCAN+rVV10 points that relax a cluster, with the search for lower states (first steps chosen on PET-MAD-S v1.6.0, corrected to them), in the DFT code, 2 runs (124 atoms): 876 to 1,668 s each on 16 vCPUs (AMD EPYC, Intel Xeon 6975P-C).", "PBEsol points that relax a cluster, with the search for lower states (first steps chosen on PET-MAD-S v1.6.0, corrected to them), in the DFT code, 2 runs (124 atoms): 414 to 703 s each on 16 vCPUs (Intel Xeon).", "rev-vdW-DF2 points that relax a cluster, with the search for lower states (first steps chosen on PET-MAD-S v1.6.0, corrected to them), in the DFT code, 2 runs (124 atoms): 360 to 595 s each on 16 vCPUs (AMD EPYC).", "HSE06+D3(BJ) single point, with no result as it ran out of memory, 2 runs: 3,369 to 3,545 s each on 32 vCPUs (AMD EPYC 9755).", "HSE06+D3(BJ) single point of a cluster on its slab, with the search for lower states, in the DFT code, 2 runs (124 atoms): 96 to 107 s each on one H100.", "r²SCAN+rVV10 single points of a cluster lifted off its slab, with the search for lower states, in the DFT code, 2 runs (4 atoms): 42 to 186 s each on 8 vCPUs (AMD EPYC)."]}